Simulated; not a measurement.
{"formula": "Eu2GaI", "space_group": "P2_1/m", "property": "Bader charges", "method": {"name": "r²SCAN+rVV10, with Bader's analysis of the density", "program": "our DFT code", "known_error": "In our tests on over 100 crystals, our DFT code's and VASP's mean charges of an element differed by 0.01 e in the median, and by about 0.3 e at most, in perchlorates, where our DFT code's match a calculation with all the electrons."}, "notes": ["Sites are numbered by element in the order of the structure's list, and are given only where an element's atoms differ by 0.05 e or more.", "A Bader charge is not an oxidation state: in a salt it's usually smaller, and in an alloy it also counts how the atoms share the space.", "Our own script averages the atoms' charges, and gives any maximum of the density on a bond between two like atoms of a non-metal or metalloid to those atoms.", "Electrons between the atoms, as in an electride, count as an atom's unless the density has a maximum there.", "The values leave out spin–orbit coupling.", "The remaining notes are on the crystal's structure and ground state.", "r²SCAN can make the volume of a compound of divalent Eu 5% too small."], "caution": "The crystal's structure or ground state is in some doubt; see the notes after the results.", "values": {"mean_charges_e": {"Eu": 1.11, "Ga": -1.36, "I": -0.87}, "charges_of_unlike_sites_e": {"Eu1": 1.03, "Eu2": 1.19}, "mean_basin_volumes_Å3": {"Eu": 24.5, "Ga": 32.1, "I": 43.1}}, "structure": {"cell": {"a": 6.374, "b": 4.341, "c": 9.113, "beta": 99.63}, "sites": [["Eu", "2e", 0.1558, 0.25, 0.1365], ["Eu", "2e", 0.3014, 0.25, 0.7126], ["Ga", "2e", 0.6164, 0.25, 0.0414], ["I", "2e", 0.7697, 0.25, 0.5807]], "relaxed_in": "r²SCAN+rVV10", "starting_structure": "a guess, made by putting other elements into another crystal's structure, and relaxing or resizing it with learned potentials"}, "ground_state": {"method": "r²SCAN+rVV10", "program": "our DFT code", "energy_above_hull_meV_per_atom": 0, "magnetic_order": "antiferromagnetic"}, "notes_on_the_results": {"notes": ["The remaining notes are on the crystal's structure and ground state.", "r²SCAN puts europium's filled 4f states too high, which often closes a gap. In that functional the crystal's electrons nearly fill whole bands, so the real one may well be a semiconductor.", "Spin–orbit coupling takes the ground state's density of states at the Fermi level from 0.48 to 0.85 per eV per atom. So large a change may come from a sharp peak, and is then unreliable.", "r²SCAN+rVV10 can choose the wrong magnetic order in a metal."]}, "run_times": {"this_property": ["Our DFT code, r²SCAN+rVV10 single point with Bader charges (16 atoms, 180 k-points, spin-polarised): 1.7 min on 16 vCPUs (Intel Xeon)."]}}